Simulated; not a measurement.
{"material": "Fm-3m Cu(100) on Pnna GeAsSe(001)", "family": "metals on semiconductors and insulators", "design": {"substrate": "GeAsSe", "film": "Cu", "fit": 1}, "method": "One abrupt interface between two stoichiometric slabs in vacuum, at 0 K, with the film strained to the substrate. Indices are on the axes of each space group's standard setting. Each crystal was relaxed beforehand in r²SCAN+rVV10 in VASP. The learned potential PET-MAD ranked its faces and endings, and with D3 chose the arrangement, and but for magnetic metals and some other magnets set the film's thinning and inner displacements and each slab's far face, which DFT holds as they are. r²SCAN+rVV10 in our DFT code (PAW, 480 eV, dipole correction) relaxed up to 6 Å on each side of the interface, and the same atoms of each slab alone, for up to three pairs of endings. The values are those of the pair with the highest work of separation less the cost of its two cuts, which is the potential's less what the bare slabs gain in DFT. Band edges are those of the unstrained bulk crystals in HSE06, plus any spin–orbit shift from r²SCAN in VASP, lined up by the atoms' potentials in each slab's middle, and followed to the interface along any field there.", "check_against_measurements": {"summary": "The barriers were compared with published measurements on 249 pairs, whatever face was measured and with a pair's two barriers related by its measured gap, and were 0.45 eV off for electrons and 0.53 for holes (root mean square), with the largest misses on wide gaps. Their differences between two substrates under one metal beat predicting none, though for electrons only narrowly without the gaps of over 5 eV, but those between two metals on one substrate didn't: they were 0.44 eV off against 0.38, though 70% of those measured at 0.2 eV or more had the right sign. The works were compared with those of 62 pairs, mostly from liquid drops on ceramics or glass and then raised by 28% (the median by which the solid metals' calculated surface energies exceed their liquids' measured surface tensions), and were 0.76 J/m² too high on average, most of all on nitrides, SiC and diamond, and their differences were worse than predicting none (1.04 against 0.54 J/m²). The dipole is unchecked. Where two metals' barriers were calculated to differ by 0.65 eV or more, the measured difference was typically a third of that, so a ranking of metals is the calculation's, and may not hold in real contacts. The 25 electron barriers that were calculated at 0.6 eV or less, with 1.5 eV or more for holes, were 0.5 eV too low on average. About a fifth of the library was added after this comparison: most of its magnets, ordered alloys and semimetals, every crystal of over 24 atoms, and those with Pr, Nd or a noble gas. Eleven electron barriers with those metals, seven of them Cr's, were then 0.77 eV off, or 0.43 without Cr on BN, which was 2.2 eV too low. Three more were stopped unfinished.", "properties": {"electron barrier": {"bar": "missed, with an error in a change of substrate of 0.63 eV, against a bar of 0.40 and 1.31 for predicting no change", "least_change_taken_as_resolved": "0.65 eV"}, "hole barrier": {"bar": "missed, with an error in a change of substrate of 0.80 eV, against a bar of 0.40 and 1.71 for predicting no change", "least_change_taken_as_resolved": "0.8 eV"}}, "failed": {"a barrier's change between two metals on one substrate": "an error of 0.44 eV, against a bar of 0.40 and 0.38 for predicting no change", "work of separation": "an error in a change of 1.04 J/m², against a bar of 0.45 and 0.54 for predicting no change"}}, "warnings": ["Nothing tests how far the two crystals would react in time, or whether this interface could be grown. Other faces, endings or oxygen contents can give very different values."], "caution": "Some of these results are doubtful; see the notes after them.", "substrate": {"formula": "GeAsSe", "space_group": "Pnna", "lattice_lengths_A": [5.091, 10.189, 11.843], "face": "(001)", "cells_in_the_ending": 1, "outer_planes_before_relaxing": "As₂Se₂, Ge₃ at 1.6 Å, Ge at 1.8 Å", "on_the_relaxed_bare_face": "each element's outermost atom lies at a depth of 0.0 Å for Se, 0.3 Å for As and 1.5 Å for Ge", "hse06_gap_eV": 2.28, "r2scan_rvv10_gap_without_spin_orbit_coupling_eV": 1.83, "spin_orbit_coupling_included": true, "bare_ionisation_energy_eV": 6.04, "bare_electron_affinity_eV": 3.76}, "film": {"formula": "Cu", "space_group": "Fm-3m", "lattice_lengths_A": [3.569, 3.569, 3.569], "face": "(100)", "cells_in_the_ending": 1, "outer_planes_before_relaxing": "Cu, Cu at 1.8 Å", "note": "The lattice lengths are the unstrained crystal's, and the bare levels the strained film's.", "bare_work_function_eV": 4.61}, "fit": "8 cells of Cu(100) on 1 of GeAsSe(001), with [011] along [100], in 51.9 Å² and 104 atoms; the film is strained by +0.9% and +0.9% in the plane and −1.2% along its normal", "values": {"electron_barrier_eV": 0.91, "hole_barrier_eV": 1.37, "work_of_separation_J_per_m2": 1.02, "shortest_distance_across_A": 2.41, "interface_dipole_eV": -0.06}, "standard_errors": {}, "definitions": {"electron_barrier_eV": "The substrate's conduction edge less the Fermi level.", "hole_barrier_eV": "The Fermi level less the substrate's valence edge.", "work_of_separation_J_per_m2": "The energy to part the interface into two relaxed slabs, with the film still strained.", "shortest_distance_across_A": "The shortest distance between an atom of the substrate and one of the film.", "interface_dipole_eV": "How far joining raises the film's levels against the substrate's, from where a common vacuum level puts them."}, "search": ["the learned potential PET-MAD, with D3's dispersion, relaxed 32 placings, and has a work of separation of 1.30 J/m² for this one", "GeAsSe ends, before relaxing and in one cell of its face, in As₂Se₂, Ge₃ at 1.6 Å, Ge at 1.8 Å"], "other_endings": [], "bonding": "shortest distance across 2.41 Å (Cu–As, the film's atom first); contacts within 1.17 times their covalent radii and 0.7 Å of both atoms' shortest: Cu–As 15.4 per nm² at 2.41–2.57 Å, Cu–Se 15.4 per nm² at 2.52–2.70 Å", "structure": {"cell_A": [[5.091, 0.0, 0.0], [0.0, 10.189, 0.0], [0.0, 0.0, 48.0]], "symbols": "Se Se As As Ge Ge Ge Ge As As Se Se Se Se As As Ge Ge Ge Ge As As Se Se Se Se As As Ge Ge Ge Ge As As Se Se Se Se As As Ge Ge Ge Ge As As Se Se Cu Cu Cu Cu Cu Cu Cu Cu Cu Cu Cu Cu Cu Cu Cu Cu Cu Cu Cu Cu Cu Cu Cu Cu Cu Cu Cu Cu Cu Cu Cu Cu Cu Cu Cu Cu Cu Cu Cu Cu Cu Cu Cu Cu Cu Cu Cu Cu Cu Cu Cu Cu Cu Cu Cu Cu", "substrate_atoms": 48, "positions_from_the_learned_potential_A": [[4.74, 1.58, 7.34], [2.9, 8.61, 7.34], [0.4, 5.96, 7.62], [2.15, 4.23, 7.62], [3.82, 10.19, 8.82], [1.52, 7.64, 9.02], [1.03, 2.56, 9.01], [3.82, 5.1, 9.22], [0.41, 9.31, 10.42], [2.15, 0.88, 10.42], [4.72, 3.49, 10.69], [2.92, 6.7, 10.69], [0.36, 6.69, 13.32], [2.18, 3.5, 13.32], [4.69, 0.87, 13.55], [2.95, 9.32, 13.55], [1.27, 5.09, 14.8], [3.6, 2.55, 14.98], [4.04, 7.64, 14.98], [1.27, 0.0, 15.15], [4.69, 4.22, 16.41], [2.95, 5.97, 16.41], [0.36, 8.6, 16.64], [2.18, 1.59, 16.64], [4.73, 1.59, 19.24], [2.91, 8.6, 19.24], [0.4, 5.97, 19.47], [2.15, 4.22, 19.47], [3.82, 0.0, 20.72], [1.5, 7.64, 20.9], [1.05, 2.55, 20.9], [3.82, 5.09, 21.08], [0.4, 9.32, 22.33], [2.15, 0.87, 22.33], [4.73, 3.5, 22.56], [2.91, 6.69, 22.56], [0.25, 6.54, 25.36], [2.32, 3.67, 25.36], [4.69, 0.93, 25.15], [2.97, 9.28, 25.14], [1.28, 5.11, 26.95], [3.82, 2.53, 26.81], [3.83, 7.68, 26.8], [1.29, 0.01, 26.66], [5.05, 3.82, 28.55], [2.62, 6.38, 28.55], [0.08, 8.93, 28.46], [2.49, 1.26, 28.46], [3.83, 0.0, 40.66], [0.01, 8.92, 38.97], [3.83, 0.01, 37.21], [0.01, 8.92, 35.48], [3.83, 0.01, 33.75], [0.02, 8.92, 32.02], [3.83, 0.0, 30.2], [3.83, 7.65, 40.66], [0.01, 6.37, 38.97], [3.83, 7.65, 37.21], [0.01, 6.37, 35.48], [3.83, 7.65, 33.76], [0.01, 6.38, 32.01], [3.83, 7.65, 30.34], [3.83, 5.1, 40.66], [0.01, 3.83, 38.97], [3.83, 5.1, 37.21], [0.01, 3.83, 35.48], [3.83, 5.1, 33.75], [0.01, 3.83, 32.03], [3.83, 5.1, 30.16], [3.83, 2.55, 40.66], [0.01, 1.28, 38.97], [3.83, 2.55, 37.21], [0.01, 1.28, 35.48], [3.83, 2.55, 33.76], [0.01, 1.28, 32.02], [3.84, 2.55, 30.34], [1.29, 0.0, 40.66], [2.56, 8.92, 38.97], [1.29, 0.01, 37.21], [2.56, 8.92, 35.48], [1.29, 0.01, 33.75], [2.56, 8.92, 32.01], [1.28, 0.01, 30.35], [1.29, 7.65, 40.66], [2.56, 6.37, 38.97], [1.29, 7.65, 37.21], [2.56, 6.37, 35.48], [1.29, 7.65, 33.75], [2.56, 6.37, 32.03], [1.3, 7.64, 30.17], [1.29, 5.1, 40.66], [2.56, 3.83, 38.97], [1.29, 5.1, 37.21], [2.56, 3.83, 35.48], [1.29, 5.1, 33.76], [2.56, 3.83, 32.01], [1.28, 5.11, 30.34], [1.29, 2.55, 40.66], [2.56, 1.28, 38.97], [1.29, 2.55, 37.21], [2.56, 1.28, 35.48], [1.29, 2.55, 33.75], [2.56, 1.29, 32.02], [1.28, 2.57, 30.18]], "relaxed_positions_A": [[4.74, 1.58, 7.34], [2.9, 8.61, 7.34], [0.4, 5.96, 7.62], [2.15, 4.23, 7.62], [3.82, 10.19, 8.82], [1.52, 7.64, 9.02], [1.03, 2.56, 9.01], [3.82, 5.1, 9.22], [0.41, 9.31, 10.42], [2.15, 0.88, 10.42], [4.72, 3.49, 10.69], [2.92, 6.7, 10.69], [0.36, 6.69, 13.32], [2.18, 3.5, 13.32], [4.69, 0.87, 13.55], [2.95, 9.32, 13.55], [1.27, 5.09, 14.8], [3.6, 2.55, 14.98], [4.04, 7.64, 14.98], [1.27, 0.0, 15.15], [4.69, 4.22, 16.41], [2.95, 5.97, 16.41], [0.36, 8.6, 16.64], [2.18, 1.59, 16.64], [4.73, 1.59, 19.24], [2.91, 8.6, 19.24], [0.4, 5.97, 19.47], [2.15, 4.22, 19.47], [3.82, 0.0, 20.72], [1.5, 7.64, 20.9], [1.05, 2.55, 20.9], [3.82, 5.09, 21.08], [0.4, 9.32, 22.33], [2.15, 0.87, 22.33], [4.73, 3.5, 22.56], [2.91, 6.69, 22.56], [0.27, 6.56, 25.33], [2.29, 3.64, 25.33], [4.67, 0.92, 25.1], [2.99, 9.29, 25.1], [1.28, 5.1, 26.94], [3.82, 2.53, 26.78], [3.83, 7.67, 26.78], [1.28, 0.01, 26.62], [5.04, 3.82, 28.56], [2.62, 6.39, 28.56], [0.09, 8.95, 28.4], [2.48, 1.25, 28.4], [3.83, 0.01, 40.75], [0.01, 8.92, 39.06], [3.83, 0.01, 37.3], [0.01, 8.92, 35.57], [3.83, 0.01, 33.82], [0.01, 8.91, 32.05], [3.83, 0.01, 30.22], [3.83, 7.65, 40.75], [0.01, 6.37, 39.06], [3.83, 7.65, 37.3], [0.01, 6.37, 35.57], [3.83, 7.65, 33.82], [0.01, 6.38, 32.04], [3.82, 7.66, 30.34], [3.83, 5.1, 40.75], [0.01, 3.83, 39.06], [3.83, 5.1, 37.3], [0.01, 3.83, 35.57], [3.83, 5.1, 33.81], [0.02, 3.83, 32.07], [3.83, 5.1, 30.21], [3.83, 2.55, 40.75], [0.01, 1.28, 39.06], [3.83, 2.55, 37.3], [0.01, 1.28, 35.57], [3.83, 2.55, 33.82], [0.02, 1.28, 32.04], [3.85, 2.54, 30.34], [1.29, 0.01, 40.75], [2.56, 8.92, 39.06], [1.29, 0.01, 37.3], [2.56, 8.92, 35.57], [1.29, 0.01, 33.82], [2.55, 8.92, 32.04], [1.29, 0.01, 30.36], [1.29, 7.65, 40.75], [2.56, 6.37, 39.06], [1.29, 7.65, 37.3], [2.56, 6.37, 35.57], [1.28, 7.65, 33.81], [2.55, 6.37, 32.07], [1.28, 7.64, 30.2], [1.29, 5.1, 40.75], [2.56, 3.83, 39.06], [1.29, 5.1, 37.3], [2.56, 3.83, 35.57], [1.29, 5.1, 33.82], [2.56, 3.82, 32.04], [1.28, 5.1, 30.34], [1.29, 2.55, 40.75], [2.56, 1.28, 39.06], [1.29, 2.55, 37.3], [2.56, 1.28, 35.57], [1.29, 2.55, 33.81], [2.56, 1.29, 32.05], [1.3, 2.56, 30.2]], "largest_force_eV_per_A": 0.014}, "notes_on_the_results": {"known_limit": "Against measurements of liquid metals on crystals with a gap, this method's works of separation did worse than predicting no change. They are those of ideal, clean faces, and can be many times the measured ones, above all on diamond, SiC and nitrides. "}, "run_times": ["structure search with the learned potential PET-MAD and D3 (104 atoms): 123 s on 16 vCPUs (Intel Xeon).", "r²SCAN+rVV10 potentials and edges of a bulk crystal in our DFT code (24 atoms): 32 s on 16 vCPUs (Intel Xeon).", "HSE06 band edges of a bulk crystal in our DFT code (24 atoms): 33 s on 60 vCPUs (Intel Xeon).", "r²SCAN+rVV10 relaxation of a slab in our DFT code, 3 runs (48 to 104 atoms): 32 to 402 s each on 16 vCPUs (AMD EPYC).", "r²SCAN+rVV10 single point of a slab in our DFT code, 3 runs (48 to 104 atoms): 48 to 426 s each on 16 vCPUs (AMD EPYC, Intel Xeon)."]}